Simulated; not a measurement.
{"material": "P-3m1 BaMg₂Bi₂(10-11) on Fddd RuGa₂(111)", "family": "junctions of semiconductors and insulators", "design": {"substrate": "RuGa2", "film": "BaMg2Bi2", "fit": 1}, "method": "One abrupt interface between two stoichiometric slabs in vacuum, at 0 K, with the film strained to the substrate. Indices are on the axes of each space group's standard setting. Each crystal was relaxed beforehand in r²SCAN+rVV10 in VASP. The learned potential PET-MAD ranked its faces and endings, and with D3 chose the arrangement, and but for magnetic metals and some other magnets set the film's thinning and inner displacements and each slab's far face, which DFT holds as they are. r²SCAN+rVV10 in our DFT code (PAW, 480 eV, dipole correction) relaxed up to 6 Å on each side of the interface, and the same atoms of each slab alone, for up to three pairs of endings. The values are those of the pair with the highest work of separation less the cost of its two cuts, which is the potential's less what the bare slabs gain in DFT. Band edges are those of the unstrained bulk crystals in HSE06, plus any spin–orbit shift, lined up by the atoms' potentials in each slab's middle, and followed to the interface along any field there. The spin–orbit shifts of RuGa₂ and BaMg₂Bi₂ are HSE06's own, on that build. They're how far the whole zone's edges move, against the mean potential, when the coupling is turned on.", "check_against_measurements": {"summary": "The valence offsets were compared with published measurements on 103 pairs, whatever face was measured, and the conduction offsets on 40, many of them derived from measured gaps. They were 0.91 and 0.93 eV off (root mean square). Half of the valence offsets were within 0.38 eV, but 19 missed by over 1 eV, and the worst by 3.9 eV. Sorted afterwards, those with a face that is said to be made neutral by a partly filled plane, or with a warning of a field, did no better than predicting no change, and those with a gap of over 6 eV were about 1.2 eV off. The work and the dipole are unchecked. About a fifth of the library was added after this comparison: most of its magnets, ordered alloys and semimetals, every crystal of over 24 atoms, and those with Pr, Nd or a noble gas.", "properties": {"valence offset": {"bar": "missed, with a mean error in a change of 0.92 eV, against a bar of 0.35 and 1.76 for predicting no change", "least_change_taken_as_resolved": "0.95 eV"}, "conduction offset": {"bar": "missed, with a mean error in a change of 0.70 eV, against a bar of 0.35 and 1.42 for predicting no change", "least_change_taken_as_resolved": "0.95 eV"}}}, "warnings": ["Nothing tests how far the two crystals would react in time, or whether this interface could be grown. Other faces, endings or oxygen contents can give very different values."], "caution": "Some of these results are doubtful; see the notes after them.", "substrate": {"formula": "RuGa2", "space_group": "Fddd", "lattice_lengths_A": [4.714, 8.158, 8.668], "face": "(111)", "cells_in_the_ending": 1, "outer_planes_before_relaxing": "Ga, RuGa at 1.1 Å, RuGa at 2.3 Å", "on_the_relaxed_bare_face": "each element's outermost atom lies at a depth of 0.0 Å for Ga and 1.0 Å for Ru", "hse06_gap_eV": 0.59, "r2scan_rvv10_gap_without_spin_orbit_coupling_eV": 0.28, "spin_orbit_coupling_included": true, "bare_ionisation_energy_eV": 4.31, "bare_electron_affinity_eV": 3.72}, "film": {"formula": "BaMg2Bi2", "space_group": "P-3m1", "lattice_lengths_A": [4.86, 4.86, 8.248], "face": "(10-11)", "cells_in_the_ending": 1, "outer_planes_before_relaxing": "Mg, BaBi at 1.0 Å, Bi at 1.3 Å, Mg at 2.2 Å", "on_the_relaxed_bare_face": "each element's outermost atom lies at a depth of 0.0 Å for Mg, 0.2 Å for Bi and 0.6 Å for Ba", "note": "The lattice lengths are the unstrained crystal's, and the bare levels the strained film's.", "hse06_gap_eV": 0.49, "r2scan_rvv10_gap_without_spin_orbit_coupling_eV": 1.05, "spin_orbit_coupling_included": true, "bare_ionisation_energy_eV": 3.28, "bare_electron_affinity_eV": 2.79}, "fit": "1 cell of BaMg₂Bi₂(10-11) on 2 of RuGa₂(111), with [1-210] along [10-1], in 45.1 Å² and 102 atoms; the film is strained by +1.9% and −1.6% in the plane and +0.1% along its normal", "values": {"valence_offset_eV": -0.23, "conduction_offset_eV": -0.33, "work_of_separation_J_per_m2": 1.26, "shortest_distance_across_A": 2.68, "interface_dipole_eV": -1.26, "alignment": "staggered (type II), with the lower conduction edge in BaMg₂Bi₂ and the higher valence edge in RuGa₂"}, "standard_errors": {}, "definitions": {"valence_offset_eV": "The film's valence edge less the substrate's.", "conduction_offset_eV": "The film's conduction edge less the substrate's.", "work_of_separation_J_per_m2": "The energy to part the interface into two relaxed slabs, with the film still strained.", "shortest_distance_across_A": "The shortest distance between an atom of the substrate and one of the film.", "interface_dipole_eV": "How far joining raises the film's levels against the substrate's, from where a common vacuum level puts them."}, "search": ["the learned potential PET-MAD, with D3's dispersion, relaxed 32 placings, and has a work of separation of 1.29 J/m² for this one", "RuGa₂ ends, before relaxing and in one cell of its face, in Ga, RuGa at 1.1 Å, RuGa at 2.3 Å", "BaMg₂Bi₂ ends, before relaxing and in one cell of its face, in Mg, BaBi at 1.0 Å, Bi at 1.3 Å, Mg at 2.2 Å"], "other_endings": [], "bonding": "shortest distance across 2.68 Å (Mg–Ru, the film's atom first); contacts within 1.17 times their covalent radii and 0.7 Å of both atoms' shortest: Mg–Ru 2.2 per nm² at 2.68 Å, Mg–Ga 2.2 per nm² at 2.78 Å, Bi–Ga 4.4 per nm² at 2.89 Å, Ba–Ga 2.2 per nm² at 3.53 Å, Ba–Ru 2.2 per nm² at 3.72 Å", "structure": {"cell_A": [[1.179, 4.791, 0.0], [-9.422, 0.0, 0.0], [0.0, 0.0, 57.6]], "symbols": "Ga Ga Ru Ru Ga Ga Ga Ga Ru Ru Ga Ga Ga Ga Ru Ru Ga Ga Ga Ga Ru Ru Ga Ga Ga Ga Ru Ru Ga Ga Ga Ga Ru Ru Ga Ga Ga Ga Ru Ru Ga Ga Ga Ga Ru Ru Ga Ga Ga Ga Ru Ru Ga Ga Ga Ga Ru Ru Ga Ga Ga Ga Ru Ru Ga Ga Ga Ga Ru Ru Ga Ga Mg Bi Ba Bi Mg Mg Bi Ba Bi Mg Mg Bi Ba Bi Mg Mg Bi Ba Bi Mg Mg Bi Ba Bi Mg Mg Bi Ba Bi Mg", "substrate_atoms": 72, "positions_from_the_learned_potential_A": [[-2.33, 3.11, 7.03], [-0.86, 0.53, 7.62], [0.02, 2.87, 8.06], [-2.33, 4.74, 9.1], [-2.32, 2.15, 9.34], [0.02, 4.22, 10.18], [0.05, 1.66, 10.53], [-2.32, 3.62, 11.45], [-2.33, 1.07, 11.79], [0.01, 3.03, 12.68], [-0.01, 0.5, 12.98], [-2.36, 2.46, 13.9], [-1.15, 4.7, 14.23], [0.03, 1.87, 15.15], [-3.52, 4.13, 15.45], [-2.35, 1.3, 16.37], [-1.19, 3.55, 16.67], [-0.01, 0.72, 17.59], [-3.51, 2.96, 17.92], [-2.33, 0.13, 18.84], [-1.17, 2.39, 19.14], [-3.53, 4.35, 20.06], [-3.54, 1.81, 20.36], [-1.19, 3.77, 21.29], [-1.15, 1.22, 21.61], [-3.51, 3.18, 22.54], [-3.53, 0.65, 22.83], [-1.18, 2.61, 23.71], [-1.21, 0.1, 24.08], [-3.58, 2.0, 24.99], [-2.36, 4.24, 25.3], [-1.18, 1.5, 26.33], [-0.02, 3.71, 26.38], [-3.52, 0.83, 27.42], [-2.62, 3.17, 27.83], [-1.33, 0.11, 28.55], [-7.04, 3.11, 7.03], [-5.57, 0.53, 7.62], [-4.69, 2.87, 8.06], [-7.04, 4.74, 9.1], [-7.03, 2.15, 9.34], [-4.7, 4.22, 10.18], [-4.66, 1.66, 10.53], [-7.03, 3.62, 11.45], [-7.04, 1.07, 11.79], [-4.7, 3.03, 12.68], [-4.72, 0.5, 12.98], [-7.07, 2.46, 13.9], [-5.86, 4.7, 14.23], [-4.68, 1.87, 15.15], [-8.23, 4.13, 15.45], [-7.06, 1.3, 16.37], [-5.9, 3.55, 16.67], [-4.72, 0.72, 17.59], [-8.22, 2.96, 17.92], [-7.04, 0.13, 18.84], [-5.88, 2.39, 19.14], [-8.24, 4.35, 20.06], [-8.25, 1.81, 20.36], [-5.9, 3.77, 21.29], [-5.87, 1.22, 21.61], [-8.22, 3.18, 22.54], [-8.24, 0.65, 22.83], [-5.88, 2.61, 23.72], [-5.92, 0.09, 24.1], [-8.29, 1.98, 24.97], [-7.07, 4.21, 25.3], [-5.91, 1.51, 26.32], [-4.72, 3.73, 26.45], [-8.26, 0.79, 27.41], [-7.39, 3.13, 27.85], [-5.89, 0.33, 28.62], [-7.26, 3.01, 50.57], [-6.46, 0.25, 50.31], [-3.4, 1.97, 50.01], [-0.41, 3.72, 49.75], [-9.07, 0.97, 48.87], [-6.06, 0.12, 47.36], [-4.05, 2.14, 46.52], [-0.99, 3.88, 46.23], [-8.54, 0.83, 45.96], [-6.55, 2.85, 45.14], [-3.62, 2.02, 43.56], [-1.62, 4.04, 42.73], [-9.18, 0.99, 42.47], [-6.13, 2.73, 42.21], [-4.13, 4.75, 41.39], [-1.2, 3.92, 39.8], [-0.39, 1.15, 38.98], [-6.76, 2.89, 38.72], [-3.71, 4.63, 38.46], [-2.9, 1.86, 37.63], [0.03, 1.03, 36.05], [-7.4, 3.05, 35.23], [-4.33, 4.78, 34.99], [-2.49, 1.76, 34.68], [-0.52, 3.81, 33.97], [-6.96, 2.89, 32.31], [-6.16, 0.09, 31.53], [-3.17, 1.76, 30.99], [-0.07, 3.58, 31.1], [-8.53, 0.98, 30.04]], "relaxed_positions_A": [[-2.33, 3.11, 7.03], [-0.86, 0.53, 7.62], [0.02, 2.87, 8.06], [-2.33, 4.74, 9.1], [-2.32, 2.15, 9.34], [0.02, 4.22, 10.18], [0.05, 1.66, 10.53], [-2.32, 3.62, 11.45], [-2.33, 1.07, 11.79], [0.01, 3.03, 12.68], [-0.01, 0.5, 12.98], [-2.36, 2.46, 13.9], [-1.15, 4.7, 14.23], [0.03, 1.87, 15.15], [-3.52, 4.13, 15.45], [-2.35, 1.3, 16.37], [-1.19, 3.55, 16.67], [-0.01, 0.72, 17.59], [-3.51, 2.96, 17.92], [-2.33, 0.13, 18.84], [-1.17, 2.39, 19.14], [-3.53, 4.35, 20.06], [-3.54, 1.81, 20.36], [-1.19, 3.77, 21.29], [-1.15, 1.22, 21.61], [-3.51, 3.18, 22.54], [-3.53, 0.65, 22.83], [-1.17, 2.61, 23.72], [-1.2, 0.09, 24.07], [-3.56, 2.02, 24.97], [-2.33, 4.25, 25.29], [-1.14, 1.49, 26.27], [0.01, 3.71, 26.39], [-3.51, 0.85, 27.44], [-2.54, 3.17, 27.77], [-1.26, 0.17, 28.53], [-7.04, 3.11, 7.03], [-5.57, 0.53, 7.62], [-4.69, 2.87, 8.06], [-7.04, 4.74, 9.1], [-7.03, 2.15, 9.34], [-4.7, 4.22, 10.18], [-4.66, 1.66, 10.53], [-7.03, 3.62, 11.45], [-7.04, 1.07, 11.79], [-4.7, 3.03, 12.68], [-4.72, 0.5, 12.98], [-7.07, 2.46, 13.9], [-5.86, 4.7, 14.23], [-4.68, 1.87, 15.15], [-8.23, 4.13, 15.45], [-7.06, 1.3, 16.37], [-5.9, 3.55, 16.67], [-4.72, 0.72, 17.59], [-8.22, 2.96, 17.92], [-7.04, 0.13, 18.84], [-5.88, 2.39, 19.14], [-8.24, 4.35, 20.06], [-8.25, 1.81, 20.36], [-5.9, 3.77, 21.29], [-5.87, 1.22, 21.61], [-8.22, 3.18, 22.54], [-8.24, 0.65, 22.83], [-5.87, 2.61, 23.73], [-5.9, 0.09, 24.09], [-8.26, 1.99, 24.96], [-7.04, 4.21, 25.3], [-5.87, 1.52, 26.31], [-4.68, 3.74, 26.46], [-8.23, 0.79, 27.43], [-7.38, 3.13, 27.86], [-5.92, 0.32, 28.63], [-7.23, 3.08, 50.58], [-6.43, 0.33, 50.31], [-3.37, 2.05, 50.02], [-0.38, 3.8, 49.76], [-9.04, 1.04, 48.87], [-6.03, 0.19, 47.37], [-4.02, 2.21, 46.52], [-0.96, 3.95, 46.23], [-8.51, 0.91, 45.97], [-6.52, 2.92, 45.15], [-3.59, 2.1, 43.56], [-1.59, 4.11, 42.74], [-9.15, 1.06, 42.48], [-6.1, 2.81, 42.22], [-4.1, 4.82, 41.39], [-1.17, 4.0, 39.81], [-0.36, 1.22, 38.99], [-6.73, 2.96, 38.72], [-3.68, 4.71, 38.46], [-2.87, 1.93, 37.64], [0.06, 1.11, 36.05], [-7.37, 3.12, 35.23], [-4.31, 4.86, 34.99], [-2.48, 1.84, 34.69], [-0.5, 3.88, 33.98], [-6.95, 2.99, 32.32], [-6.12, 0.2, 31.5], [-3.15, 1.87, 30.99], [-0.07, 3.67, 31.11], [-8.55, 1.06, 30.08]], "largest_force_eV_per_A": 0.079}, "notes_on_the_results": {"warnings": ["Alone, the slab of RuGa₂ has states deep in its gap, as a face that isn't fully reconstructed does. Its bare levels, the dipole and the work may therefore be far from a real surface's, and so may the line-up where the crystals hardly bond.", "The joined cell has next to no gap in r²SCAN, so the offsets depend on how the states there are filled.", "The comparison with measurements had no search of the whole zone, and took every spin–orbit shift from r²SCAN, so it doesn't test how the edges of RuGa₂ and BaMg₂Bi₂ are found here."]}, "run_times": ["structure search with the learned potential PET-MAD and D3 (102 atoms): 143 s on 16 vCPUs (AMD EPYC).", "r²SCAN+rVV10 potentials and edges of a bulk crystal in our DFT code, 2 runs (5 to 6 atoms): 4 to 5 s each on 16 vCPUs (AMD EPYC).", "HSE06 band edges of a bulk crystal in our DFT code, 2 runs (5 to 6 atoms): 9 to 21 s each on 16 vCPUs (AMD EPYC).", "r²SCAN+rVV10 relaxation of a slab in our DFT code, 3 runs (30 to 102 atoms): 27 to 418 s each on 16 vCPUs (AMD EPYC).", "r²SCAN+rVV10 single point of a slab in our DFT code, 3 runs (30 to 102 atoms): 16 to 165 s each on 16 vCPUs (AMD EPYC, Intel Xeon).", "HSE06 band edges of RuGa₂, at listed points and over the zone, in our DFT code (6 atoms): 14 s on 16 vCPUs (AMD EPYC).", "HSE06 band edges of RuGa₂ over the zone, without and with spin–orbit coupling, each started from r²SCAN, in our DFT code (6 atoms): 83 s on 16 vCPUs (Intel Xeon).", "HSE06 band edges of BaMg₂Bi₂, at listed points and over the zone, in our DFT code (5 atoms): 14 s on 16 vCPUs (Intel Xeon).", "HSE06 band edges of BaMg₂Bi₂ over the zone, without and with spin–orbit coupling, each started from r²SCAN, in our DFT code (5 atoms): 392 s on 16 vCPUs (Intel Xeon)."]}